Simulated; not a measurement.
{"title": "Ordered monolayers of R–PO(OH)₂ (R = phenyl) on bare NiAl(110)", "method": "Plane-wave PAW DFT in VASP 6.6.1, at 0 K with no vibrations. rev-vdW-DF2 relaxed the structures, and r²SCAN+rVV10, optB88-vdW and BEEF-vdW are single points on those. The three vdW-DFs use VASP's recommended PAW datasets at 500 eV, and r²SCAN+rVV10 harder ones at 600 eV. The single points have real-space projectors, a dipole correction and on a metal a finer mesh of k-points than the relaxations. Smearing is Gaussian, of 0.15 eV on a metal and otherwise 0.03, and energies are extrapolated to none. At each density, rigid molecules with extended chains were packed from random starts, the learned potential PET-MAD-S with D3 relaxed and varied the best of those, and DFT relaxed the lowest few. The free molecule is the lowest of up to four conformers, with its chain extended. A second search on the potential began from the lowest arrangements of the heads and their protons that it had found with ethyl tails. Further searches started with a ring lying flat on the face, and at each density also with an upright molecule beside it. That one was free to leave the face.", "known_errors": "This kind of calculation missed our marks against measured monolayers, each of which was compared at its measured density, or else at the one with the lowest energy per molecule. For 33 layers the change of work function was off by 0.5 to 0.6 eV (69 to 87%, by the functional), mostly too negative, which is about as poor as guessing one value. Only 8 of those were measured from a clean face, and there rev-vdW-DF2 was off by 0.4 eV (56%). The tilts of 22 were off by 23° (109%), mostly too large. The thicknesses of 13 were off by 18%, and the densities of 18 by 19%, both mostly too small. The energies are unchecked. A second, harder search of 55 random layers found a packing over 0.1 eV lower for 3 of them, by up to 0.3 eV (16%). It moved their changes of work function, which depend strongly on the packing, by about 0.14 eV (12%) on average, and by up to 1.6 eV. Finer k-points moved 16 layers' energies by at most 0.02 eV (0.3% on average). The layer is a perfect crystal with at most three molecules in its cell, on a flat face. So small a cell can space the heads unevenly, which overstates a layer's crowding. A real layer has disordered chains, domains and pinholes, and may rebuild the face, as thiolates do on Cu, Ag and Au by binding adatoms. The search started from the stated form of the head, with acidic protons free to move, so another form may be lower. No barrier to forming the layer, or to its falling apart, was calculated. The energies leave out the entropy that a gas loses on binding, and any solvent, so they don't by themselves say which density forms. ", "face": {"name": "bare NiAl(110)", "made": "The slab was cut from the bulk crystal, with 4 atomic layers. The lowest 2 are held at the bulk's places. It keeps the lattice constants of r²SCAN+rVV10, and was relaxed again in each layer's own cell."}, "molecule": {"formula": "C₆H₇O₃P", "smiles": "OP(=O)(O)c1ccccc1", "R": "phenyl"}, "equation": "R–PO(OH)₂ → RPO₃H* + ½ H₂", "notation": "* marks what is on the face, and a negative energy is downhill from the clean face and the gas. A tilt is from the face's normal, and the thickness runs from the clean face's highest atom to each molecule's highest, both other than H, and is averaged over the cell's molecules. The change of work function is that of the vacuum level over the face, against that under the slab.", "layers": [{"molecules_per_nm²": 4.33, "area_per_molecule_Å²": 23.1, "molecules_in_the_cell": 2, "k_points": "7×5", "energy_of_the_equation_per_molecule_eV": {"rev-vdW-DF2": -2.55, "r²SCAN+rVV10": -2.63, "optB88-vdW": -2.87, "BEEF-vdW": -2.07}, "energy_per_area_in_rev-vdW-DF2_eV_per_nm²": -11.0, "change_of_work_function_eV": {"rev-vdW-DF2": -2.0, "r²SCAN+rVV10": -2.13, "optB88-vdW": -2.0, "BEEF-vdW": -1.94}, "work_function_of_the_clean_slab_eV": {"rev-vdW-DF2": 4.9, "r²SCAN+rVV10": 4.86, "optB88-vdW": 4.87, "BEEF-vdW": 4.89}, "tilt_of_each_tail_degrees": [32, 32], "thickness_Å": 6.8, "each_molecule's_bonds_to_the_face_Å": ["O–Al 1.88, O–Al 1.92", "O–Al 1.88, O–Al 1.92"], "packings_relaxed_with_the_potential": 240, "DFT's_other_packings_above_it_eV_per_molecule": [0.05, 0.06, 0.16, 0.16]}, {"molecules_per_nm²": 3.46, "area_per_molecule_Å²": 28.9, "molecules_in_the_cell": 2, "k_points": "4×8", "energy_of_the_equation_per_molecule_eV": {"rev-vdW-DF2": -2.57, "r²SCAN+rVV10": -2.62, "optB88-vdW": -2.88, "BEEF-vdW": -2.26}, "energy_per_area_in_rev-vdW-DF2_eV_per_nm²": -8.9, "change_of_work_function_eV": {"rev-vdW-DF2": -1.89, "r²SCAN+rVV10": -2.0, "optB88-vdW": -1.89, "BEEF-vdW": -1.81}, "work_function_of_the_clean_slab_eV": {"rev-vdW-DF2": 4.91, "r²SCAN+rVV10": 4.88, "optB88-vdW": 4.89, "BEEF-vdW": 4.91}, "tilt_of_each_tail_degrees": [42, 34], "thickness_Å": 6.7, "each_molecule's_bonds_to_the_face_Å": ["O–Al 1.85, O–Al 1.94", "O–Al 1.89, O–Al 1.91"], "packings_relaxed_with_the_potential": 239, "DFT's_other_packings_above_it_eV_per_molecule": [0.11, 0.14]}], "between_the_densities": {"molecules_per_nm²_with_the_lowest_energy_per_molecule": {"rev-vdW-DF2": 3.46, "r²SCAN+rVV10": 4.33, "optB88-vdW": 3.46, "BEEF-vdW": 3.46}, "one_density_is_within_0.05_eV_of_the_lowest_in_every_method": true, "energy_of_each_added_molecule_eV": {"from 3.46 to 4.33 per nm²": {"rev-vdW-DF2": -2.4, "r²SCAN+rVV10": -2.7, "optB88-vdW": -2.8, "BEEF-vdW": -1.3}}, "note": "An added molecule's energy is a small difference between two layers, which magnifies their errors several times."}, "structure_of_one_layer": {"molecules_per_nm²": 4.33, "cell_Å": [[5.715, 0.0, 0.0], [0.0, 8.082, 0.0], [0.0, 0.0, 36.0]], "atoms_Å": ["Ni 2.86 6.06 1.00 held", "Al 4.29 0.00 1.00 held", "Ni 2.86 0.00 3.02 held", "Al 4.29 2.02 3.02 held", "Ni 2.86 2.02 5.04", "Al 4.28 4.04 5.03", "Ni 2.84 4.03 6.89", "Al 4.30 6.05 7.37", "Ni 2.86 2.02 1.00 held", "Al 4.29 4.04 1.00 held", "Ni 2.86 4.04 3.02 held", "Al 4.29 6.06 3.02 held", "Ni 2.86 6.06 5.10", "Al 4.29 -0.00 5.01", "Ni 2.87 0.00 6.88", "Al 4.27 2.02 7.36", "Ni 0.00 6.06 1.00 held", "Al 1.43 0.00 1.00 held", "Ni 0.00 0.00 3.02 held", "Al 1.43 2.02 3.02 held", "Ni -0.00 2.02 5.10", "Al 1.43 4.04 5.01", "Ni 0.01 4.04 6.88", "Al 1.41 6.06 7.36", "Ni 0.00 2.02 1.00 held", "Al 1.43 4.04 1.00 held", "Ni 0.00 4.04 3.02 held", "Al 1.43 6.06 3.02 held", "Ni 0.00 6.06 5.04", "Al 1.43 -0.00 5.03", "Ni -0.02 -0.01 6.89", "Al 1.45 2.01 7.37", "O 4.13 5.99 9.29", "P 2.84 6.41 10.05", "O 1.58 6.11 9.23", "O 2.88 7.93 10.50", "C 2.83 5.51 11.60", "C 2.84 4.11 11.54", "C 2.83 3.37 12.72", "C 2.81 4.02 13.96", "C 2.81 5.41 14.01", "C 2.81 6.17 12.84", "H 2.45 8.60 9.91", "H 2.85 3.60 10.57", "H 2.83 2.28 12.67", "H 2.81 3.43 14.88", "H 2.80 5.93 14.98", "H 2.81 7.25 12.88", "O 6.99 1.95 9.29", "P 5.70 2.37 10.05", "O 4.44 2.07 9.24", "O 5.74 3.88 10.50", "C 5.69 1.47 11.60", "C 5.69 0.07 11.54", "C 5.68 -0.67 12.72", "C 5.67 -0.02 13.96", "C 5.67 1.37 14.02", "C 5.68 2.12 12.84", "H 5.31 4.56 9.91", "H 5.70 -0.44 10.58", "H 5.68 -1.76 12.67", "H 5.66 -0.61 14.88", "H 5.66 1.88 14.98", "H 5.67 3.21 12.88"]}, "run_times": ["rev-vdW-DF2 relaxation of a molecule in VASP, with the learned potential PET-MAD-S choosing the steps, 2 runs (17 atoms): 363 to 450 s each on 32 vCPUs (AMD EPYC, Intel Xeon).", "single points of a molecule in VASP, in rev-vdW-DF2, optB88-vdW, BEEF-vdW (17 atoms): 207 s on 32 vCPUs (Intel Xeon).", "single points of a molecule in VASP, in r²SCAN+rVV10 (17 atoms): 248 s on 32 vCPUs (AMD EPYC).", "rev-vdW-DF2 relaxation of a molecule in VASP, with the learned potential PET-MAD-S choosing the steps (2 atoms): 160 s on 8 vCPUs (AMD EPYC).", "single points of a molecule in VASP, in rev-vdW-DF2, optB88-vdW, BEEF-vdW (2 atoms): 206 s on 8 vCPUs (AMD EPYC).", "single points of a molecule in VASP, in r²SCAN+rVV10 (2 atoms): 183 s on 8 vCPUs (AMD EPYC).", "search over packings with the learned potential PET-MAD-S and D3, 16 runs (56 to 72 atoms): 234 to 618 s each on 32 vCPUs (AMD EPYC, Intel Xeon).", "rev-vdW-DF2 relaxation in VASP, with the learned potential PET-MAD-S choosing the steps, 8 runs (64 to 72 atoms): 1,257 to 4,250 s each on 32 vCPUs (AMD EPYC, Intel Xeon).", "rev-vdW-DF2 relaxation in VASP, with the learned potential PET-MAD-S choosing the steps, 6 runs (32 to 40 atoms): 820 to 1,469 s each on 16 vCPUs (AMD EPYC, Intel Xeon).", "single points in VASP, in rev-vdW-DF2, optB88-vdW, BEEF-vdW, 4 runs (64 to 72 atoms): 2,026 to 4,003 s each on 32 vCPUs (AMD EPYC, Intel Xeon).", "single points in VASP, in rev-vdW-DF2, optB88-vdW, BEEF-vdW, 4 runs (32 to 40 atoms): 2,320 to 3,900 s each on 16 vCPUs (AMD EPYC).", "single points in VASP, in r²SCAN+rVV10, 4 runs (32 to 72 atoms): 4,509 to 7,376 s each on 32 vCPUs (AMD EPYC).", "single points in VASP, in rev-vdW-DF2, with spin, 2 runs (64 to 72 atoms): 610 to 909 s each on 32 vCPUs (AMD EPYC, Intel Xeon)."]}